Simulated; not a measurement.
{"series": "Wet etching by water, helped by H₃PO₄, with 3 further water molecules: Ge–SiH₃, with H or OH on the centre", "what_changes": "the number of OH groups on the centre", "about": "These values are gathered from the members' own records, and the series may have further members that aren't given here. A pair of members is compared in the methods that have both. The methods disagree on it if two put it in opposite orders, each by more than any stated margin, and it's otherwise too close to tell if one is within that margin. Signs are counted likewise. A percentage is null where the mean size is within the margin. Agreement between methods doesn't show that they're right.", "quantities": [{"quantity": "the free-energy barrier at 25 °C, in kJ/mol, as the largest rise from the separate reactants, their complex or an intermediate", "methods_and_checks": ["Each cluster is a free molecule, whose name gives the bond that breaks after a dash, or as atoms 1 and 2 of its SMILES, and one step's rate isn't a film's etch rate. The functionals' values are def2-TZVPD single points by PySCF 2.15.1, in SMD water unless another continuum is named, on B3LYP-D4's structures, which a learned potential proposed, and with B3LYP-D4's vibrations. Any CCSD(T) is Psi4 1.11's DLPNO, with MP2's correction to the basis limit and ωB97M-V's solvation. The separate reactants are the cluster alone, and the etchant with its waters, each at 1 mol/L but for water, which is pure. Every method's barrier is along the path whose top is the lowest found by ωB97M-V, though it may start from a minimum beside that path, and every method's highest free energy is on that same path, which needn't be the lowest by the other methods. These calculations missed their check against measurements. ωB97M-V's barriers are 13 kJ/mol (17%) off on average for molecules in water, and order 49 of 53 clearly different pairs rightly, but its differences are about as far off as the measured ones are large. Against films' etch rates it's 27 kJ/mol (30%) off for Si, Ge and their compounds, and 44 (54%) too low for metals' oxides. It orders only 24 of 35 clear pairs of films rightly, and wrongly makes nitride faster than silica in dilute HF, and Ge slower than Si in H₂O₂.", "Water's own path also runs in such a bath, so a barrier above water's doesn't mean that this etchant slows the step."], "members": [{"member": "GeH₃–SiH₃", "note": "Direct.", "ωB97M-V": 194.0, "PBE0-D3(BJ)": 185.2, "r²SCAN-D4": 179.5, "LC-ωPBE-D3(BJ)": 198.1, "ωB97M-V in C-PCM": 203.8}, {"member": "GeH₂(OH)–SiH₃", "note": "Direct.", "ωB97M-V": 171.8, "PBE0-D3(BJ)": 161.9, "r²SCAN-D4": 160.0, "LC-ωPBE-D3(BJ)": 178.6, "ωB97M-V in C-PCM": 188.3}, {"member": "GeH(OH)₂–SiH₃", "note": "Direct.", "ωB97M-V": 165.7, "PBE0-D3(BJ)": 151.6, "r²SCAN-D4": 151.4, "LC-ωPBE-D3(BJ)": 170.5, "ωB97M-V in C-PCM": 180.3}, {"member": "Ge(OH)₃–SiH₃", "note": "Direct.", "ωB97M-V": 182.1, "PBE0-D3(BJ)": 171.9, "r²SCAN-D4": 170.1, "LC-ωPBE-D3(BJ)": 189.8, "ωB97M-V in C-PCM": 191.5}], "agreement": {"margin": 4.0, "all methods": {"on_each_member's_sign": {"agree": 4, "disagree": 0}, "on_each_pair's_order": {"agree": 5, "disagree": 0, "too_close_to_tell": 1}}, "PBE0-D3(BJ) against ωB97M-V": {"on_each_member's_sign": {"agree": 4, "disagree": 0}, "on_each_pair's_order": {"agree": 6, "disagree": 0}, "mean_difference": -10.8, "mean_absolute_difference_as_percent_of_the_mean_size": 6.0, "mean_absolute_difference_in_changes_between_members_as_percent_of_their_mean_size": 17.0}, "r²SCAN-D4 against ωB97M-V": {"on_each_member's_sign": {"agree": 4, "disagree": 0}, "on_each_pair's_order": {"agree": 6, "disagree": 0}, "mean_difference": -13.1, "mean_absolute_difference_as_percent_of_the_mean_size": 7.4, "mean_absolute_difference_in_changes_between_members_as_percent_of_their_mean_size": 10.9}, "LC-ωPBE-D3(BJ) against ωB97M-V": {"on_each_member's_sign": {"agree": 4, "disagree": 0}, "on_each_pair's_order": {"agree": 6, "disagree": 0}, "mean_difference": 5.85, "mean_absolute_difference_as_percent_of_the_mean_size": 3.3, "mean_absolute_difference_in_changes_between_members_as_percent_of_their_mean_size": 13.4}, "ωB97M-V in C-PCM against ωB97M-V": {"on_each_member's_sign": {"agree": 4, "disagree": 0}, "on_each_pair's_order": {"agree": 5, "disagree": 0, "too_close_to_tell": 1}, "mean_difference": 12.6, "mean_absolute_difference_as_percent_of_the_mean_size": 7.0, "mean_absolute_difference_in_changes_between_members_as_percent_of_their_mean_size": 27.4}}}, {"quantity": "the path's highest free energy above the separate reactants at 25 °C, in kJ/mol", "methods_and_checks": ["Each cluster is a free molecule, whose name gives the bond that breaks after a dash, or as atoms 1 and 2 of its SMILES, and one step's rate isn't a film's etch rate. The functionals' values are def2-TZVPD single points by PySCF 2.15.1, in SMD water unless another continuum is named, on B3LYP-D4's structures, which a learned potential proposed, and with B3LYP-D4's vibrations. Any CCSD(T) is Psi4 1.11's DLPNO, with MP2's correction to the basis limit and ωB97M-V's solvation. The separate reactants are the cluster alone, and the etchant with its waters, each at 1 mol/L but for water, which is pure. Every method's barrier is along the path whose top is the lowest found by ωB97M-V, though it may start from a minimum beside that path, and every method's highest free energy is on that same path, which needn't be the lowest by the other methods. These calculations missed their check against measurements. ωB97M-V's barriers are 13 kJ/mol (17%) off on average for molecules in water, and order 49 of 53 clearly different pairs rightly, but its differences are about as far off as the measured ones are large. Against films' etch rates it's 27 kJ/mol (30%) off for Si, Ge and their compounds, and 44 (54%) too low for metals' oxides. It orders only 24 of 35 clear pairs of films rightly, and wrongly makes nitride faster than silica in dilute HF, and Ge slower than Si in H₂O₂.", "Water's own path also runs in such a bath, so a barrier above water's doesn't mean that this etchant slows the step."], "members": [{"member": "GeH₃–SiH₃", "ωB97M-V": 194.0, "PBE0-D3(BJ)": 185.2, "r²SCAN-D4": 179.5, "LC-ωPBE-D3(BJ)": 198.1, "ωB97M-V in C-PCM": 203.8}, {"member": "GeH₂(OH)–SiH₃", "ωB97M-V": 171.8, "PBE0-D3(BJ)": 161.9, "r²SCAN-D4": 160.0, "LC-ωPBE-D3(BJ)": 178.6, "ωB97M-V in C-PCM": 188.3}, {"member": "GeH(OH)₂–SiH₃", "ωB97M-V": 165.7, "PBE0-D3(BJ)": 151.6, "r²SCAN-D4": 151.4, "LC-ωPBE-D3(BJ)": 170.5, "ωB97M-V in C-PCM": 180.3}, {"member": "Ge(OH)₃–SiH₃", "ωB97M-V": 182.1, "PBE0-D3(BJ)": 171.9, "r²SCAN-D4": 170.1, "LC-ωPBE-D3(BJ)": 189.8, "ωB97M-V in C-PCM": 191.5}], "agreement": {"margin": 4.0, "all methods": {"on_each_member's_sign": {"agree": 4, "disagree": 0}, "on_each_pair's_order": {"agree": 5, "disagree": 0, "too_close_to_tell": 1}}, "PBE0-D3(BJ) against ωB97M-V": {"on_each_member's_sign": {"agree": 4, "disagree": 0}, "on_each_pair's_order": {"agree": 6, "disagree": 0}, "mean_difference": -10.8, "mean_absolute_difference_as_percent_of_the_mean_size": 6.0, "mean_absolute_difference_in_changes_between_members_as_percent_of_their_mean_size": 17.0}, "r²SCAN-D4 against ωB97M-V": {"on_each_member's_sign": {"agree": 4, "disagree": 0}, "on_each_pair's_order": {"agree": 6, "disagree": 0}, "mean_difference": -13.1, "mean_absolute_difference_as_percent_of_the_mean_size": 7.4, "mean_absolute_difference_in_changes_between_members_as_percent_of_their_mean_size": 10.9}, "LC-ωPBE-D3(BJ) against ωB97M-V": {"on_each_member's_sign": {"agree": 4, "disagree": 0}, "on_each_pair's_order": {"agree": 6, "disagree": 0}, "mean_difference": 5.85, "mean_absolute_difference_as_percent_of_the_mean_size": 3.3, "mean_absolute_difference_in_changes_between_members_as_percent_of_their_mean_size": 13.4}, "ωB97M-V in C-PCM against ωB97M-V": {"on_each_member's_sign": {"agree": 4, "disagree": 0}, "on_each_pair's_order": {"agree": 5, "disagree": 0, "too_close_to_tell": 1}, "mean_difference": 12.6, "mean_absolute_difference_as_percent_of_the_mean_size": 7.0, "mean_absolute_difference_in_changes_between_members_as_percent_of_their_mean_size": 27.4}}}]}